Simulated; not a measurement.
{"reaction": "ReF6 + SiH3 → ReF5 + SiH3F", "what": "Abstraction in the gas: SiH3 takes F from Re.", "about": "One reaction of two uncharged molecules in the gas. The first is a precursor for atomic layer or chemical vapour deposition, a fragment of one or the product of its earlier exchanges, and the other a co-reactant, etchant, by-product or radical that it may meet. Such reactions run where doses overlap, and are only analogues of those on a surface. The reaction was listed by rule, so the same pair may react faster in another way, and its molecules may never have been made. Each is taken as a monomer, though some, such as BH3 and many of Al's, dimerise. Formulas show which atoms are joined, and no multiple bonds.", "method": {"program": "PySCF 2.15.1, in Gaussian basis sets with density fitting. Elements beyond Kr have scalar-relativistic core potentials, and lighter ones no relativity.", "search": "The learned potential OrbMol-v2 searched each molecule's shapes, conformers and spins. It sought the path from random guesses with the bonds half made, and by drawing the free molecules together, and followed each saddle down on both sides. Isomers of one complex are taken to interconvert freely.", "structures": "The lowest few forms of each molecule and the lowest path's saddles were relaxed in ωB97X-D3(BJ), in def2-TZVP with def2-SVP on C and H. So were that path's intermediates, and the reactants' complex and the deepest one where the potential binds them by over 34 kJ/mol, in one whole spin. That functional also gave the harmonic vibrations (by finite differences), the dipoles, the Mayer bond orders and the Hirshfeld charges, whose free atoms are spherical, spin-restricted Hartree–Fock ones.", "energies": "Single points on those structures in def2-TZVPD, with no counterpoise correction. ωB97M-V is the main method, and each molecule has the spin that is lowest in it. Open shells are unrestricted, and so is a singlet saddle, pair's complex or molecule with a partly filled d shell, where ωB97X-D3(BJ) finds that lower. Those states were tested for stability only in that functional, from which the others start. The d⁰ molecules of Cr, Ru and Os were tested too, unless a doubt says otherwise, but are taken as open shells only where all four functionals prefer that by 8 kJ/mol or more, since exact exchange favours it. Other singlet molecules are restricted and untested. r²SCAN has no exact exchange, and usually puts barriers too low. Spin–orbit coupling is left out, but for the levels of free O, OH and halogen atoms, which are from separate first-order PBE0 runs in our DFT code.", "CCSD(T)": "On restricted Hartree–Fock orbitals with a frozen core, in def2-TZVPP, plus MP2's change on going to def2-QZVPP. It isn't extrapolated to a complete basis. Transition metals' outer s and p shells, and the d shells of Ga to Br and In to I, are correlated in these valence bases with no counterpoise correction, which overbinds their saddles and complexes (by up to 26 kJ/mol, or 39%, in a few tests in MP2).", "thermal_terms": "Ideal gases at 1 bar, of rigid rotors with unscaled harmonic vibrations, each in one conformer. The entropy of modes under about 100 cm⁻¹ is damped by Grimme's formula. All the methods share these terms.", "rates": "Transition-state theory from the free reactants over each saddle, with Eckart's tunnelling. That is in series with their meeting, as hard spheres 5 Å across, and with the products' parting, by detailed balance with such a meeting (or for a single product, with its falling apart at kT/h). They're forward rates, in the limit of high pressure, with any complex in a steady state. An error of 10 kJ/mol changes one eightfold at 300 °C. The shared entropies' error can be tenfold too, and isn't in the spread."}, "known_errors": ["Against measurements on small molecules, ωB97M-V missed three of our five marks. Its reaction enthalpies are off by 7 kJ/mol on average (8%) in 27 cases with no transition metal, which passed, and by 20 (24%) in 14 with one, which missed. Its 16 rates of abstraction are off threefold on average, which passed. Its 12 other rates are off twentyfold, and their changes between like cases by 106%, which missed. The worst are its only two of transition metals: Ti(NMe2)4 with NH3 is ten million times too slow, for no known reason, and Fe(CO)4 with H2, which changes spin, 20,000 times too fast. Its 20 activation energies are off by 7 kJ/mol (42%), which missed. In that order CCSD(T), which lacks that Ti case, is off by 6%, 16%, elevenfold, eightfold and 21%. Four more cases have no calculated rate. Nearly all the rates are of silanes and germanes, and none is of Mo, W, Ru, Rh or Ir, nor of an exchange between centres, a silylation, an addition to an oxo or a transfer of O.", "In 47 random cases with a rate, most of them small, a separate search from other random starts gave one over ten times higher in 1 (2%), by 300,000 times, and over ten times lower in 2.", "DFT refines only the potential's lowest saddle for a stage, unless that fails. "], "molecules": {"ReF6": {"spin": "doublet", "reacting_bonds": ["Re–F 1.82 Å, order 1.07"], "charges_e": ["Re +0.92"], "dipole_D": 0.0, "symmetry_number": 24}, "SiH3": {"spin": "doublet", "dipole_D": 0.01, "symmetry_number": 3}, "ReF5": {"spin": "triplet", "other_spins_over_it_kJ_mol": {"singlet, as one determinant that mixes spins (⟨S²⟩ is 1.00 in ωB97M-V), so the pure spin's gap can be twice this": {"ωB97M-V": 37.5, "PW6B95-D3(BJ)": 34.4, "PBE0-D3(BJ)": 37.1, "r²SCAN-D4": 42.0}}, "charges_e": ["Re +0.89"], "dipole_D": 0.0, "symmetry_number": 6}, "SiH3F": {"spin": "singlet", "reacting_bonds": ["Si–F 1.61 Å, order 1.06"], "charges_e": ["Si +0.43"], "dipole_D": 1.32, "symmetry_number": 3}}, "reaction_enthalpy_at_298_K_kJ_mol": {"ωB97M-V": -268.1, "PW6B95-D3(BJ)": -250.5, "PBE0-D3(BJ)": -236.3, "r²SCAN-D4": -193.8, "CCSD(T)": -266.7, "range": "74.3 kJ/mol, 31% of their mean size", "signs": "agree"}, "of_which_zero_point_kJ_mol": 11.0, "reaction_entropy_at_298_K_J_mol_K": 11.1, "ωB97M-V_reaction_free_energy_at_1_bar_kJ_mol": {"100 °C": -272.4, "200 °C": -273.5, "300 °C": -274.5, "400 °C": -275.4}, "paths": [{"whole_spin": "triplet", "tries": 80, "path": "The lowest found. A lower one may exist.", "stages": [{"no_barrier": "On the potential the free reactants can fall together into the products' complex with no barrier. ωB97X-D3(BJ) single points at 16 places on that approach, from +7 to -339 kJ/mol over those molecules in their lowest spins, show none over 4 kJ/mol, though one between two of them wouldn't show, and that functional and basis tend to bind more than ωB97M-V does."}], "lowest_complexes_found": [{"what": "the products' complex", "enthalpy_over_the_free_reactants_at_298_K_kJ_mol": {"ωB97M-V": -331.8, "PW6B95-D3(BJ)": -309.5, "PBE0-D3(BJ)": -290.6, "r²SCAN-D4": -259.2, "range": "72.6 kJ/mol, 24% of their mean size", "signs": "agree"}, "entropy_at_298_K_J_mol_K": -125.7, "parting": ["Re–F 2.17 Å, order 0.26"], "forming": ["Si–F 1.68 Å, order 0.79"], "charge_on_the_first_reactants_atoms_e": -0.31, "spin_on_them": 1.99}, {"what": "the reactants' complex", "enthalpy_over_the_free_reactants_at_298_K_kJ_mol": {"ωB97M-V": 0.6, "PW6B95-D3(BJ)": -11.1, "PBE0-D3(BJ)": -7.2, "r²SCAN-D4": -11.6, "range": "12.2 kJ/mol, of values near zero", "signs": "too near zero to tell"}, "entropy_at_298_K_J_mol_K": -77.2, "parting": ["Re–F 1.85 Å, order 1.02"], "forming": ["Si–F 3.48 Å, order 0.00"], "charge_on_the_first_reactants_atoms_e": 0.03, "spin_on_them": 1.02}]}], "rates": {"no_saddle": "The methods enter only by the reaction's free energy, so their agreement says nothing of the rate's error.", "°C": [100, 200, 300, 400], "log10_rate_constant_cm3_per_molecule_and_s": {"hard spheres": [-9.4, -9.3, -9.3, -9.3]}, "ωB97M-V_log10_chance_per_collision": [0.0, 0.0, 0.0, 0.0], "ωB97M-V_limited_at_300_°C_by": "the reactants' meeting, so this is only a ceiling, and the need to line up can make the real rate far lower"}, "doubts": ["An open 5d shell has strong spin–orbit coupling, which is left out, and can move these energies by tens of kJ/mol."], "run_times": ["search over shapes, conformers and spins, with the learned potential OrbMol-v2, 4 runs (4 to 7 atoms): 12 to 22 s each on 4 vCPUs (AMD EPYC, Intel Xeon).", "ωB97X-D3(BJ) relaxations and vibrations, and single points in four functionals, in PySCF, 2 runs (6 to 7 atoms): 1,198 to 2,622 s each on 16 vCPUs (AMD EPYC).", "ωB97X-D3(BJ) relaxations and vibrations, and single points in four functionals, in PySCF, 2 runs (4 to 5 atoms): 22 to 30 s each on 4 vCPUs (AMD EPYC).", "search for a reaction's path, with the learned potential OrbMol-v2 (11 atoms): 176 s on 16 vCPUs (AMD EPYC).", "ωB97X-D3(BJ) single points along a path, in PySCF (11 atoms): 1,468 s on 8 vCPUs (AMD EPYC).", "ωB97X-D3(BJ) relaxation of a complex, its vibrations, and single points in four functionals, in PySCF, 2 runs (11 atoms): 1,926 to 2,508 s each on 8 vCPUs (AMD EPYC, Intel Xeon).", "CCSD(T) in a triple-zeta basis, and MP2 in that and a quadruple-zeta one, in PySCF, 2 runs (6 to 7 atoms): 1,810 to 3,675 s each on 16 vCPUs (AMD EPYC).", "CCSD(T) in a triple-zeta basis, and MP2 in that and a quadruple-zeta one, in PySCF, 2 runs (4 to 5 atoms): 16 to 18 s each on 4 vCPUs (AMD EPYC)."]}